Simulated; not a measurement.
{"formula": "K4PI", "space_group": "Pnma", "property": "Bader charges", "method": {"name": "r²SCAN+rVV10, with Bader's analysis of the density", "program": "our DFT code", "known_error": "In our tests on over 100 crystals, our DFT code's and VASP's mean charges of an element differed by 0.01 e in the median, and by about 0.3 e at most, in perchlorates, where our DFT code's match a calculation with all the electrons."}, "notes": ["Sites are numbered by element in the order of the structure's list, and are given only where an element's atoms differ by 0.05 e or more.", "A Bader charge is not an oxidation state: in a salt it's usually smaller, and in an alloy it also counts how the atoms share the space.", "Our own script averages the atoms' charges, and gives any maximum of the density on a bond between two like atoms of a non-metal or metalloid to those atoms.", "The values leave out spin–orbit coupling."], "caution": "The crystal's structure or ground state is in some doubt; see the notes after the results.", "values": {"mean_charges_e": {"K": 0.73, "P": -2.06, "I": -0.88}, "charges_of_unlike_sites_e": {"K1": 0.71, "K2": 0.73, "K3": 0.78, "K4": 0.72}, "mean_basin_volumes_Å3": {"K": 25.7, "P": 59.8, "I": 65.6}}, "structure": {"cell": {"a": 8.498, "b": 5.188, "c": 20.692}, "sites": [["K", "4c", -0.0018, 0.25, 0.0589], ["K", "4c", 0.099, 0.25, 0.3665], ["K", "4c", 0.0819, 0.25, 0.7967], ["K", "4c", 0.1419, 0.25, 0.5387], ["P", "4c", 0.2516, 0.25, 0.9375], ["I", "4c", 0.2211, 0.25, 0.2024]], "relaxed_in": "r²SCAN+rVV10", "starting_structure": "a guess, made by putting other elements into another crystal's structure, and relaxing or resizing it with learned potentials"}, "ground_state": {"method": "r²SCAN+rVV10", "program": "our DFT code", "energy_above_hull_meV_per_atom": 0, "magnetic_order": "none"}, "notes_on_the_results": {"notes": ["The remaining notes are on the crystal's structure and ground state.", "At its size, the gap in r²SCAN+rVV10 is typically 20 to 40% too narrow, by our tests, and can be under half the real one."]}, "run_times": {"this_property": ["Our DFT code, r²SCAN+rVV10 single point with Bader charges (24 atoms, 48 k-points): 40 s on 16 vCPUs (Intel Xeon)."]}}